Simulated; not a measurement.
{"material": "I-42m Cu₂ZnSiTe₄(103) on Fddd BaAu₂P₄(111)", "family": "junctions of semiconductors and insulators", "design": {"substrate": "BaAu2P4", "film": "Cu2ZnSiTe4", "fit": 1}, "method": "One abrupt interface between two stoichiometric slabs in vacuum, at 0 K, with the film strained to the substrate. Indices are on the axes of each space group's standard setting. Each crystal was relaxed beforehand in r²SCAN+rVV10 in VASP. The learned potential PET-MAD ranked its faces and endings, and with D3 chose the arrangement, and but for magnetic metals and some other magnets set the film's thinning and inner displacements and each slab's far face, which DFT holds as they are. r²SCAN+rVV10 in our DFT code (PAW, 480 eV, dipole correction) relaxed up to 6 Å on each side of the interface, and the same atoms of each slab alone, for up to three pairs of endings. The values are those of the pair with the highest work of separation less the cost of its two cuts, which is the potential's less what the bare slabs gain in DFT. Band edges are those of the unstrained bulk crystals in HSE06, plus any spin–orbit shift from r²SCAN in VASP, lined up by the atoms' potentials in each slab's middle, and followed to the interface along any field there.", "check_against_measurements": {"summary": "The valence offsets were compared with published measurements on 103 pairs, whatever face was measured, and the conduction offsets on 40, many of them derived from measured gaps. They were 0.91 and 0.93 eV off (root mean square). Half of the valence offsets were within 0.38 eV, but 19 missed by over 1 eV, and the worst by 3.9 eV. Sorted afterwards, those with a face that is said to be made neutral by a partly filled plane, or with a warning of a field, did no better than predicting no change, and those with a gap of over 6 eV were about 1.2 eV off. The work and the dipole are unchecked. About a fifth of the library was added after this comparison: most of its magnets, ordered alloys and semimetals, every crystal of over 24 atoms, and those with Pr, Nd or a noble gas.", "properties": {"valence offset": {"bar": "missed, with a mean error in a change of 0.92 eV, against a bar of 0.35 and 1.76 for predicting no change", "least_change_taken_as_resolved": "0.95 eV"}, "conduction offset": {"bar": "missed, with a mean error in a change of 0.70 eV, against a bar of 0.35 and 1.42 for predicting no change", "least_change_taken_as_resolved": "0.95 eV"}}}, "known_limit": "Our DFT code often warns that a k-mesh, which is shifted off Γ, lacks the crystal's symmetry. For 107 bulk crystals with that warning, the HSE06 gaps were within 0.1 eV of VASP's. Its effect on the slabs is untested.", "warnings": ["Nothing tests how far the two crystals would react in time, or whether this interface could be grown. Other faces, endings or oxygen contents can give very different values."], "caution": "Some of these results are doubtful; see the notes after them.", "substrate": {"formula": "BaAu2P4", "space_group": "Fddd", "lattice_lengths_A": [6.518, 8.895, 21.862], "face": "(111)", "cells_in_the_ending": 1, "outer_planes_before_relaxing": "Au, BaP at 0.4 Å, Au at 1.3 Å, P at 1.8 Å", "on_the_relaxed_bare_face": "each element's outermost atom lies at a depth of 0.0 Å for Au, 0.0 Å for P and 0.5 Å for Ba", "hse06_gap_eV": 0.77, "r2scan_rvv10_gap_without_spin_orbit_coupling_eV": 0.48, "spin_orbit_coupling_included": true, "bare_ionisation_energy_eV": 4.23, "bare_electron_affinity_eV": 3.46}, "film": {"formula": "Cu2ZnSiTe4", "space_group": "I-42m", "lattice_lengths_A": [5.952, 5.952, 11.845], "face": "(103)", "cells_in_the_ending": 1, "outer_planes_before_relaxing": "Te, Si at 0.5 Å, Te at 1.0 Å, Cu at 1.3 Å", "on_the_relaxed_bare_face": "each element's outermost atom lies at a depth of 0.0 Å for Te, 1.2 Å for Si, 1.8 Å for Cu and 2.0 Å for Zn", "note": "The lattice lengths are the unstrained crystal's, and the bare levels the strained film's.", "hse06_gap_eV": 0.88, "r2scan_rvv10_gap_without_spin_orbit_coupling_eV": 0.5, "spin_orbit_coupling_included": true, "bare_ionisation_energy_eV": 4.99, "bare_electron_affinity_eV": 4.11}, "fit": "2 cells of Cu₂ZnSiTe₄(103) on 2 of BaAu₂P₄(111), with [31-1] along [1-10], in 124.0 Å² and 252 atoms; the film is strained by +0.6% and −3.3% in the plane and +1.1% along its normal", "values": {"valence_offset_eV": -0.05, "conduction_offset_eV": 0.06, "work_of_separation_J_per_m2": 0.87, "shortest_distance_across_A": 2.25, "interface_dipole_eV": 0.71, "alignment": "between types I and II, as the two valence edges are nearly level"}, "standard_errors": {}, "definitions": {"valence_offset_eV": "The film's valence edge less the substrate's.", "conduction_offset_eV": "The film's conduction edge less the substrate's.", "work_of_separation_J_per_m2": "The energy to part the interface into two relaxed slabs, with the film still strained.", "shortest_distance_across_A": "The shortest distance between an atom of the substrate and one of the film.", "interface_dipole_eV": "How far joining raises the film's levels against the substrate's, from where a common vacuum level puts them."}, "search": ["the learned potential PET-MAD, with D3's dispersion, relaxed 96 placings of 6 pairs of endings, and has a work of separation of 0.93 J/m² for this one", "BaAu₂P₄ ends, before relaxing and in one cell of its face, in Au, BaP at 0.4 Å, Au at 1.3 Å, P at 1.8 Å", "Cu₂ZnSiTe₄ ends, before relaxing and in one cell of its face, in Te, Si at 0.5 Å, Te at 1.0 Å, Cu at 1.3 Å"], "other_endings": ["in the same DFT with BaAu₂P₄ ending in Au, BaP at 0.8 Å, Au at 1.7 Å, P at 2.2 Å and Cu₂ZnSiTe₄ ending in Cu, Te at 0.4 Å, Zn at 0.8 Å, Te at 1.3 Å, which ranks 0.15 J/m² behind: valence offset −0.15 eV, conduction offset −0.04 eV, dipole +0.66 eV and work of separation 0.76 J/m², with a bare ionisation energy of 4.16 eV for BaAu₂P₄, a bare ionisation energy of 4.97 eV for Cu₂ZnSiTe₄ and Cu–P nearest across (its joined cell's furthest atom, of Ba, moved 1.98 Å; less sure, for a field in a slab, next to no gap in the joined cell, states deep in a bare slab's gap, a rearranged joined cell and a rearranged bare slab)", "in the same DFT with BaAu₂P₄ ending in Au, BaP at 0.8 Å, Au at 1.7 Å, P at 2.2 Å, which ranks 0.16 J/m² behind: valence offset −0.08 eV, conduction offset +0.03 eV, dipole +0.75 eV and work of separation 0.75 J/m², with a bare ionisation energy of 4.16 eV for BaAu₂P₄ and Si–P nearest across (its joined cell's furthest atom, of P, moved 1.25 Å; less sure, for a field in a slab, next to no gap in the joined cell, states deep in a bare slab's gap, a rearranged joined cell and a rearranged bare slab)"], "bonding": "shortest distance across 2.25 Å (Si–P, the film's atom first); contacts within 1.17 times their covalent radii and 0.7 Å of both atoms' shortest: Si–P 0.8 per nm² at 2.25 Å, Si–Au 0.8 per nm² at 2.33 Å, Te–Au 1.6 per nm² at 2.79–2.80 Å, Te–Ba 1.6 per nm² at 3.31–3.37 Å", "structure": {"cell_A": [[-11.027, 0.0, 0.0], [3.587, -11.243, 0.0], [0.0, 0.0, 64.0]], "symbols": "Au P Ba Au P P P P P P Au Ba P Au Au P Ba Au P P P P P P Au Ba P Au Au P Ba Au P P P P P P Au Ba P Au Au P Ba Au P P P P P P Au Ba P Au Au P Ba Au P P P P P P Au Ba P Au Au P Ba Au P P P P P P Au Ba P Au Au P Ba Au P P P P P P Au Ba P Au Au P Ba Au P P P P P P Au Ba P Au Au P Ba Au P P P P P P Au Ba P Au Au P Ba Au P P P P P P Au Ba P Au Cu Te Zn Te Cu Te Si Te Cu Te Zn Te Cu Te Si Te Cu Te Zn Te Cu Te Si Te Cu Te Zn Te Cu Te Si Te Cu Te Zn Te Cu Te Si Te Cu Te Zn Te Cu Te Si Te Cu Te Zn Te Cu Te Si Te Cu Te Zn Te Cu Te Si Te Cu Te Zn Te Cu Te Si Te Cu Te Zn Te Cu Te Si Te Cu Te Zn Te Cu Te Si Te Cu Te Zn Te Cu Te Si Te Cu Te Zn Te Cu Te Si Te Cu Te Zn Te Cu Te Si Te", "substrate_atoms": 140, "positions_from_the_learned_potential_A": [[1.57, -7.77, 7.51], [-9.67, -2.05, 7.69], [-6.66, -6.15, 8.35], [-6.19, -2.71, 8.49], [-1.46, -10.05, 9.04], [-8.4, -2.73, 9.2], [1.29, -8.19, 9.82], [0.55, -10.23, 9.85], [-9.08, -4.62, 10.09], [-7.64, -8.42, 10.35], [-0.2, -4.48, 11.03], [-6.03, -0.98, 11.44], [-7.87, -4.9, 11.88], [0.38, -10.44, 12.22], [-7.8, -8.89, 12.63], [-8.33, -3.07, 13.06], [0.53, -6.94, 13.08], [0.53, -3.47, 13.92], [0.3, -11.14, 14.48], [-7.15, -3.51, 14.86], [-7.97, -9.15, 14.96], [-6.68, -0.03, 15.04], [-7.5, -5.68, 15.14], [-0.34, -9.29, 15.51], [1.36, -5.72, 16.08], [-9.67, -2.24, 16.91], [-0.81, -6.11, 16.94], [-6.91, -0.4, 17.36], [-0.57, -10.01, 17.75], [-6.67, -4.3, 18.17], [2.19, -8.17, 18.19], [-8.84, -4.7, 19.03], [-7.14, -1.13, 19.59], [0.03, -4.74, 19.97], [-0.79, -10.38, 20.07], [-10.53, -1.26, 20.15], [-0.33, -6.9, 20.25], [1.32, -10.51, 20.63], [-8.01, -6.94, 21.19], [-8.01, -3.47, 22.03], [0.86, -7.34, 22.05], [0.26, -1.63, 22.47], [1.1, -11.24, 22.86], [0.5, -5.53, 23.28], [-7.17, -9.4, 23.3], [-7.17, -5.92, 24.14], [0.04, -2.35, 24.7], [1.69, -5.96, 25.08], [-8.23, -0.37, 25.18], [-8.87, -2.49, 25.26], [1.34, -8.13, 25.36], [-6.12, -0.5, 25.74], [-0.83, -8.17, 26.3], [-6.34, -4.7, 27.14], [2.52, -8.57, 27.16], [-9.1, -2.82, 27.51], [-6.39, -1.26, 27.97], [2.13, -6.79, 28.44], [-0.06, -10.64, 28.36], [0.0, -7.33, 29.26], [-9.43, -3.5, 29.68], [-7.67, -7.17, 30.23], [-6.88, -1.65, 30.25], [-7.33, -3.8, 30.34], [-7.93, -9.32, 30.7], [-10.03, -1.8, 30.93], [0.89, -9.78, 31.29], [0.42, -5.35, 31.84], [-1.23, -10.66, 31.75], [-8.01, -3.64, 32.62], [-3.94, -7.77, 7.51], [-4.16, -2.05, 7.69], [-1.15, -6.15, 8.35], [-0.67, -2.71, 8.49], [-6.97, -10.05, 9.04], [-2.89, -2.73, 9.2], [-4.22, -8.19, 9.82], [-4.97, -10.23, 9.85], [-3.57, -4.62, 10.09], [-2.12, -8.42, 10.35], [-5.71, -4.48, 11.03], [-0.52, -0.98, 11.44], [-2.35, -4.9, 11.88], [-5.14, -10.44, 12.22], [-2.28, -8.89, 12.63], [-2.82, -3.07, 13.06], [-4.98, -6.94, 13.08], [-4.98, -3.47, 13.92], [-5.21, -11.14, 14.48], [-1.64, -3.51, 14.86], [-2.46, -9.15, 14.96], [-1.17, -0.03, 15.04], [-1.99, -5.68, 15.14], [-5.85, -9.29, 15.51], [-4.15, -5.72, 16.08], [-4.15, -2.24, 16.91], [-6.32, -6.11, 16.94], [-1.4, -0.4, 17.36], [-6.08, -10.01, 17.75], [-1.16, -4.3, 18.17], [-3.32, -8.17, 18.19], [-3.32, -4.7, 19.03], [-1.62, -1.13, 19.59], [-5.49, -4.74, 19.97], [-6.31, -10.38, 20.07], [-5.02, -1.26, 20.15], [-5.84, -6.9, 20.25], [-4.19, -10.51, 20.63], [-2.49, -6.94, 21.19], [-2.49, -3.47, 22.03], [-4.66, -7.34, 22.05], [-5.25, -1.63, 22.47], [-4.42, -11.24, 22.86], [-5.01, -5.53, 23.28], [-1.66, -9.4, 23.3], [-1.66, -5.92, 24.14], [-5.48, -2.35, 24.7], [-3.83, -5.96, 25.08], [-2.72, -0.37, 25.18], [-3.36, -2.49, 25.26], [-4.18, -8.13, 25.36], [-0.6, -0.5, 25.74], [-6.34, -8.17, 26.3], [-0.83, -4.7, 27.14], [-3.0, -8.57, 27.16], [-3.61, -2.66, 27.62], [-0.87, -1.3, 27.98], [-3.3, -6.85, 28.51], [-5.55, -10.65, 28.63], [-5.53, -7.18, 29.2], [-4.01, -3.01, 29.91], [-2.11, -7.54, 30.26], [-1.06, -1.58, 30.33], [-2.06, -3.51, 30.73], [-2.69, -9.67, 30.41], [-5.01, -1.6, 31.38], [-4.62, -9.48, 31.71], [-4.69, -5.59, 31.8], [-6.78, -9.72, 32.5], [-2.14, -3.76, 33.1], [-5.75, -1.65, 55.76], [-7.71, -0.46, 56.49], [-9.31, -2.31, 55.45], [-0.64, -1.69, 56.11], [-1.52, -3.3, 54.51], [-4.13, -3.07, 54.69], [-4.09, -10.48, 54.28], [-8.32, -4.18, 53.84], [-0.47, -0.8, 53.72], [0.83, -10.79, 53.0], [-4.47, -1.48, 52.62], [-6.94, -0.6, 52.22], [-8.39, -2.65, 51.81], [0.29, -1.75, 51.46], [-1.24, -3.69, 50.96], [-3.58, -2.83, 50.49], [-5.14, -4.77, 50.12], [-7.46, -3.83, 49.74], [-10.82, -0.25, 49.31], [-0.44, -4.92, 48.88], [-3.68, -1.32, 48.45], [-6.04, -0.46, 48.14], [-7.57, -2.39, 47.64], [-9.92, -1.53, 47.16], [-0.45, -3.47, 46.79], [-2.78, -2.53, 46.42], [-4.34, -4.57, 45.98], [-6.78, -3.62, 45.55], [-10.02, -0.02, 45.13], [0.44, -4.78, 44.82], [-2.88, -1.09, 44.31], [-5.23, -0.23, 43.83], [-6.79, -2.17, 43.47], [-9.11, -1.23, 43.09], [0.35, -3.27, 42.65], [-2.09, -2.32, 42.23], [-3.54, -4.34, 41.8], [-5.9, -3.48, 41.49], [-5.63, -11.03, 40.99], [1.26, -4.55, 40.51], [-2.1, -0.87, 40.14], [-0.84, -11.17, 39.76], [-6.01, -1.95, 39.34], [-8.44, -1.0, 38.88], [-9.94, -2.99, 38.54], [-1.27, -2.18, 38.16], [-2.79, -4.1, 37.64], [-5.17, -3.33, 37.21], [-4.88, -10.86, 36.73], [-9.06, -4.25, 36.56], [-1.4, -0.61, 36.04], [-0.21, -10.9, 35.49], [-5.51, -1.46, 35.62], [-7.64, -0.72, 34.6], [-9.08, -2.77, 34.49], [-0.34, -1.79, 33.98], [-3.95, -7.27, 55.76], [-5.92, -6.08, 56.49], [-7.51, -7.93, 55.45], [1.15, -7.31, 56.11], [0.27, -8.92, 54.51], [-2.33, -8.69, 54.69], [-5.89, -4.86, 54.28], [-6.52, -9.8, 53.84], [1.33, -6.42, 53.72], [-0.96, -5.17, 53.0], [-2.68, -7.11, 52.62], [-5.14, -6.22, 52.22], [-6.6, -8.27, 51.81], [2.09, -7.37, 51.46], [0.56, -9.32, 50.96], [-1.79, -8.45, 50.49], [-3.35, -10.39, 50.12], [-5.67, -9.45, 49.74], [-9.03, -5.87, 49.31], [1.35, -10.54, 48.88], [-1.89, -6.94, 48.45], [-4.25, -6.08, 48.14], [-5.78, -8.01, 47.64], [-8.12, -7.15, 47.16], [1.34, -9.09, 46.79], [-0.98, -8.15, 46.42], [-2.54, -10.19, 45.98], [-4.98, -9.24, 45.55], [-8.22, -5.64, 45.13], [2.23, -10.4, 44.82], [-1.09, -6.71, 44.31], [-3.43, -5.85, 43.83], [-5.0, -7.79, 43.47], [-7.32, -6.85, 43.09], [2.15, -8.89, 42.65], [-0.29, -7.94, 42.23], [-1.74, -9.96, 41.8], [-4.1, -9.1, 41.49], [-7.43, -5.41, 40.99], [3.05, -10.17, 40.51], [-0.31, -6.49, 40.14], [-2.63, -5.55, 39.76], [-4.18, -7.6, 39.34], [-6.64, -6.7, 38.95], [-8.14, -8.67, 38.45], [0.53, -7.79, 38.14], [-0.93, -9.79, 37.61], [-3.32, -8.92, 37.22], [-6.76, -5.27, 36.88], [-7.2, -9.84, 36.41], [0.47, -6.3, 35.94], [-2.06, -5.3, 35.41], [-3.77, -7.13, 35.54], [-6.03, -6.44, 34.76], [-7.44, -8.47, 34.24], [1.18, -7.83, 33.93]], "relaxed_positions_A": [[1.57, -7.77, 7.51], [-9.67, -2.05, 7.69], [-6.66, -6.15, 8.35], [-6.19, -2.71, 8.49], [-1.46, -10.05, 9.04], [-8.4, -2.73, 9.2], [1.29, -8.19, 9.82], [0.55, -10.23, 9.85], [-9.08, -4.62, 10.09], [-7.64, -8.42, 10.35], [-0.2, -4.48, 11.03], [-6.03, -0.98, 11.44], [-7.87, -4.9, 11.88], [0.38, -10.44, 12.22], [-7.8, -8.89, 12.63], [-8.33, -3.07, 13.06], [0.53, -6.94, 13.08], [0.53, -3.47, 13.92], [0.3, -11.14, 14.48], [-7.15, -3.51, 14.86], [-7.97, -9.15, 14.96], [-6.68, -0.03, 15.04], [-7.5, -5.68, 15.14], [-0.34, -9.29, 15.51], [1.36, -5.72, 16.08], [-9.67, -2.24, 16.91], [-0.81, -6.11, 16.94], [-6.91, -0.4, 17.36], [-0.57, -10.01, 17.75], [-6.67, -4.3, 18.17], [2.19, -8.17, 18.19], [-8.84, -4.7, 19.03], [-7.14, -1.13, 19.59], [0.03, -4.74, 19.97], [-0.79, -10.38, 20.07], [-10.53, -1.26, 20.15], [-0.33, -6.9, 20.25], [1.32, -10.51, 20.63], [-8.01, -6.94, 21.19], [-8.01, -3.47, 22.03], [0.86, -7.34, 22.05], [0.26, -1.63, 22.47], [1.1, -11.24, 22.86], [0.5, -5.53, 23.28], [-7.17, -9.4, 23.3], [-7.17, -5.92, 24.14], [0.04, -2.35, 24.7], [1.69, -5.96, 25.08], [-8.23, -0.37, 25.18], [-8.87, -2.49, 25.26], [1.34, -8.13, 25.36], [-6.12, -0.5, 25.74], [-0.83, -8.17, 26.3], [-6.34, -4.7, 27.14], [2.52, -8.57, 27.16], [-9.14, -2.75, 27.56], [-6.35, -1.26, 27.97], [2.15, -6.76, 28.41], [-0.05, -10.66, 28.4], [-0.01, -7.31, 29.2], [-9.41, -3.42, 29.77], [-7.69, -7.15, 30.23], [-6.82, -1.59, 30.27], [-7.29, -3.75, 30.3], [-7.96, -9.31, 30.66], [-10.04, -1.65, 30.93], [0.85, -9.68, 31.29], [0.5, -5.49, 31.8], [-1.26, -10.59, 31.78], [-7.97, -3.74, 32.6], [-3.94, -7.77, 7.51], [-4.16, -2.05, 7.69], [-1.15, -6.15, 8.35], [-0.67, -2.71, 8.49], [-6.97, -10.05, 9.04], [-2.89, -2.73, 9.2], [-4.22, -8.19, 9.82], [-4.97, -10.23, 9.85], [-3.57, -4.62, 10.09], [-2.12, -8.42, 10.35], [-5.71, -4.48, 11.03], [-0.52, -0.98, 11.44], [-2.35, -4.9, 11.88], [-5.14, -10.44, 12.22], [-2.28, -8.89, 12.63], [-2.82, -3.07, 13.06], [-4.98, -6.94, 13.08], [-4.98, -3.47, 13.92], [-5.21, -11.14, 14.48], [-1.64, -3.51, 14.86], [-2.46, -9.15, 14.96], [-1.17, -0.03, 15.04], [-1.99, -5.68, 15.14], [-5.85, -9.29, 15.51], [-4.15, -5.72, 16.08], [-4.15, -2.24, 16.91], [-6.32, -6.11, 16.94], [-1.4, -0.4, 17.36], [-6.08, -10.01, 17.75], [-1.16, -4.3, 18.17], [-3.32, -8.17, 18.19], [-3.32, -4.7, 19.03], [-1.62, -1.13, 19.59], [-5.49, -4.74, 19.97], [-6.31, -10.38, 20.07], [-5.02, -1.26, 20.15], [-5.84, -6.9, 20.25], [-4.19, -10.51, 20.63], [-2.49, -6.94, 21.19], [-2.49, -3.47, 22.03], [-4.66, -7.34, 22.05], [-5.25, -1.63, 22.47], [-4.42, -11.24, 22.86], [-5.01, -5.53, 23.28], [-1.66, -9.4, 23.3], [-1.66, -5.92, 24.14], [-5.48, -2.35, 24.7], [-3.83, -5.96, 25.08], [-2.72, -0.37, 25.18], [-3.36, -2.49, 25.26], [-4.18, -8.13, 25.36], [-0.6, -0.5, 25.74], [-6.34, -8.17, 26.3], [-0.83, -4.7, 27.14], [-3.0, -8.57, 27.16], [-3.6, -2.69, 27.61], [-0.82, -1.28, 27.98], [-3.32, -6.82, 28.48], [-5.47, -10.59, 28.64], [-5.55, -7.17, 29.21], [-3.95, -3.05, 29.9], [-2.12, -7.46, 30.24], [-1.09, -1.54, 30.33], [-1.96, -3.57, 30.62], [-2.71, -9.61, 30.42], [-4.9, -1.57, 31.34], [-4.67, -9.44, 31.69], [-4.64, -5.6, 31.78], [-6.84, -9.74, 32.5], [-2.04, -3.8, 33.0], [-5.78, -1.63, 55.75], [-7.74, -0.44, 56.47], [-9.34, -2.3, 55.43], [-0.67, -1.68, 56.1], [-1.55, -3.28, 54.5], [-4.16, -3.06, 54.67], [-4.12, -10.47, 54.26], [-8.35, -4.16, 53.82], [-0.49, -0.79, 53.71], [0.8, -10.78, 52.98], [-4.5, -1.47, 52.6], [-6.97, -0.59, 52.21], [-8.42, -2.63, 51.79], [0.26, -1.74, 51.44], [-1.27, -3.68, 50.95], [-3.61, -2.82, 50.47], [-5.17, -4.76, 50.1], [-7.49, -3.81, 49.73], [-10.85, -0.24, 49.29], [-0.47, -4.91, 48.86], [-3.71, -1.3, 48.44], [-6.07, -0.45, 48.13], [-7.6, -2.38, 47.62], [-9.95, -1.52, 47.14], [-0.48, -3.46, 46.78], [-2.8, -2.51, 46.4], [-4.37, -4.56, 45.96], [-6.81, -3.6, 45.54], [-10.05, -0.0, 45.11], [0.41, -4.77, 44.8], [-2.91, -1.08, 44.3], [-5.26, -0.21, 43.82], [-6.82, -2.16, 43.45], [-9.14, -1.21, 43.07], [0.32, -3.26, 42.64], [-2.12, -2.3, 42.21], [-3.56, -4.32, 41.79], [-5.93, -3.46, 41.48], [-5.66, -11.02, 40.97], [1.23, -4.53, 40.49], [-2.13, -0.85, 40.13], [-0.86, -11.15, 39.75], [-6.03, -1.95, 39.31], [-8.46, -0.98, 38.86], [-9.95, -2.96, 38.53], [-1.27, -2.14, 38.15], [-2.8, -4.08, 37.62], [-5.19, -3.32, 37.2], [-4.87, -10.86, 36.68], [-9.07, -4.24, 36.57], [-1.38, -0.6, 36.0], [-0.22, -10.91, 35.49], [-5.51, -1.46, 35.62], [-7.62, -0.76, 34.59], [-9.05, -2.83, 34.46], [-0.3, -1.81, 33.9], [-3.98, -7.25, 55.75], [-5.95, -6.06, 56.47], [-7.54, -7.92, 55.43], [1.12, -7.3, 56.1], [0.24, -8.9, 54.5], [-2.36, -8.68, 54.67], [-5.92, -4.85, 54.26], [-6.55, -9.78, 53.82], [1.3, -6.41, 53.71], [-0.99, -5.16, 52.98], [-2.71, -7.09, 52.6], [-5.17, -6.21, 52.21], [-6.63, -8.26, 51.79], [2.06, -7.36, 51.44], [0.53, -9.3, 50.95], [-1.82, -8.44, 50.47], [-3.38, -10.38, 50.1], [-5.7, -9.44, 49.73], [-9.06, -5.86, 49.29], [1.32, -10.53, 48.86], [-1.92, -6.92, 48.44], [-4.28, -6.07, 48.13], [-5.81, -8.0, 47.62], [-8.15, -7.14, 47.14], [1.31, -9.08, 46.78], [-1.01, -8.13, 46.4], [-2.57, -10.18, 45.96], [-5.01, -9.23, 45.54], [-8.25, -5.62, 45.11], [2.21, -10.39, 44.8], [-1.12, -6.7, 44.3], [-3.46, -5.84, 43.82], [-5.03, -7.78, 43.45], [-7.35, -6.83, 43.07], [2.12, -8.88, 42.64], [-0.32, -7.92, 42.21], [-1.77, -9.94, 41.79], [-4.13, -9.09, 41.48], [-7.46, -5.4, 40.97], [3.02, -10.16, 40.49], [-0.34, -6.48, 40.13], [-2.66, -5.53, 39.75], [-4.21, -7.6, 39.3], [-6.67, -6.68, 38.93], [-8.15, -8.66, 38.43], [0.52, -7.78, 38.15], [-0.95, -9.76, 37.6], [-3.35, -8.91, 37.18], [-6.77, -5.25, 36.85], [-7.19, -9.84, 36.42], [0.47, -6.29, 35.96], [-2.03, -5.26, 35.38], [-3.76, -7.05, 35.57], [-6.02, -6.42, 34.74], [-7.44, -8.46, 34.25], [1.17, -7.87, 34.0]], "largest_force_eV_per_A": 0.05}, "notes_on_the_results": {"warnings": ["The slab of BaAu₂P₄ carries a field, by which its levels are put 0.20 eV higher at the interface than in its middle. The values are less sure for that.", "Alone, the slab of BaAu₂P₄ has states deep in its gap, as a face that isn't fully reconstructed does. Its bare levels, the dipole and the work may therefore be far from a real surface's, and so may the line-up where the crystals hardly bond.", "The joined cell has next to no gap in r²SCAN, so the offsets depend on how the states there are filled.", "Alone, the slab of BaAu₂P₄ has rearranged, moving an atom of Au by 2.1 Å. Its bare levels are that slab's, and the work is measured against it.", "Alone, the slab of Cu₂ZnSiTe₄ has rearranged, moving an atom of Si by 1.2 Å. Its bare levels are that slab's, and the work is measured against it."]}, "run_times": ["structure search with the learned potential PET-MAD and D3 (252 atoms): 1,152 s on 16 vCPUs (AMD EPYC).", "r²SCAN+rVV10 potentials and edges of a bulk crystal in our DFT code, 2 runs (8 to 14 atoms): 8 to 11 s each on 16 vCPUs (AMD EPYC).", "HSE06 band edges of a bulk crystal in our DFT code, 2 runs (8 to 14 atoms): 13 to 17 s each on 16 vCPUs (AMD EPYC).", "r²SCAN+rVV10 relaxation of a slab in our DFT code, 7 runs (112 to 252 atoms): 177 to 3,106 s each on 16 vCPUs (Intel Xeon).", "r²SCAN+rVV10 single point of a slab in our DFT code, 7 runs (112 to 252 atoms): 101 to 794 s each on 16 vCPUs (Intel Xeon)."]}